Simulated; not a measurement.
{"formula": "Rb2Li4Gd4S9", "space_group": "C2/m", "property": "orbital make-up of the electronic states", "method": {"name": "r²SCAN, with Löwdin's projections of the states", "program": "our DFT code", "known_error": "In our tests on 61 crystals, our DFT code and VASP agreed within 0.05 eV on a centre and 1 point on a share nine times in ten, but another choice of orbitals often changes a share by 10 to 60% of itself, and typically moves a centre by 0.1 eV, or by 0.3 for an early metal's d and 0.7 for a metal's p."}, "notes": ["Our DFT code projects the states on free atoms' orbitals, made orthogonal by Löwdin's method, and our own script averages over energy, so counts and shares are approximate.", "A shell's centre is the mean energy of the middle 80% of its filled states, over all its element's atoms, and its marks are the means around their 10% and 90% points. Its count includes its share of the bonds, so a formally empty shell has one too.", "r²SCAN puts Gd's filled 4f states about 3 eV too high, and its empty ones too low.", "Energies are from the valence-band top, and states are counted down to −12 eV, or −17 for Rb 4p, Gd 5d and S 3p. A shell may have gaps between its marks, so its centre is a mean and needn't be a level. Weight in a distant band can pull a mark far out, and the centre too.", "The shares of the highest filled and the lowest empty state are means over any states that are degenerate with them. Those within 0.3 eV can differ, since a flatter band nearby can outweigh that state.", "The rest of the states lies in shells that aren't named, such as most elements' outer s, or in no orbital, as between the atoms. Most metals' empty p shells aren't projected on, so their neighbours' counts and shares take in part of that weight.", "The d shell of Gd is wide enough to take in part of the neighbours' states, so its weight in the filled states can be too high.", "These states are calculated without spin–orbit coupling, which would split Gd 4f and Rb 4p.", "The remaining notes are on the crystal's structure and ground state.", "The gap in r²SCAN is typically 20 to 30% too narrow, by our tests.", "r²SCAN can choose the wrong magnetic order, or give one to a crystal that really has none."], "structure": {"cell": {"a": 14.217, "b": 4.065, "c": 16.334, "beta": 109.57}, "sites": [["Rb", "4i", 0.0238, 0, 0.7743], ["Li", "4i", 0.2563, 0, 0.2303], ["Li", "4i", 0.4378, 0, 0.5462], ["Gd", "4i", 0.2338, 0, 0.6054], ["Gd", "4i", 0.3467, 0, 0.9484], ["S", "2a", 0, 0, 0], ["S", "4i", 0.1447, 0, 0.4256], ["S", "4i", 0.2935, 0, 0.0976], ["S", "4i", 0.3375, 0, 0.7792], ["S", "4i", 0.3871, 0, 0.3777]], "relaxed_in": "r²SCAN", "starting_structure": "a guess, made by putting other elements into another crystal's structure, and relaxing or resizing it with learned potentials"}, "values": {"filled_shells": {"Rb 4p": {"electrons_per_atom": 6.0, "centre_eV": -9.82, "lower_mark_eV": -10.1, "upper_mark_eV": -9.7}, "Gd 5d": {"electrons_per_atom": 1.8, "centre_eV": null, "lower_mark_eV": null, "upper_mark_eV": -1.0}, "Gd 4f": {"electrons_per_atom": 7.1, "centre_eV": -3.88, "lower_mark_eV": -4.1, "upper_mark_eV": -3.7}, "S 3p": {"electrons_per_atom": 5.0, "centre_eV": -1.45, "lower_mark_eV": -2.6, "upper_mark_eV": -0.4}}, "shares_within_0.3_eV_of_the_valence_band_top_percent": {"S 3p": 93, "Gd 4f": 3, "Gd 5d": 2, "the rest": 2}, "shares_within_0.3_eV_of_the_conduction_band_bottom_percent": {"Gd 5d": 67, "Gd 4f": 18, "S 3p": 7, "the rest": 8}, "shares_of_the_highest_filled_state_percent": {"S 3p": 95, "Gd 4f": 3, "the rest": 2}, "shares_of_the_lowest_empty_state_percent": {"Gd 5d": 74, "Gd 4f": 8, "S 3p": 7, "the rest": 11}}, "ground_state": {"method": "r²SCAN", "program": "our DFT code", "energy_above_hull_meV_per_atom": 5, "magnetic_order": "antiferromagnetic"}, "notes_on_the_results": {"notes": ["Part of Gd 5d lies far down, among the s bands, which pull its lower mark down to −11.2 eV, and can pull its centre too, which comes out at −2.92 eV, so neither is given as a value.", "The highest energy at which Rb 4p holds most of the states is −9.67 eV, and the next band begins 5.50 eV above that."]}, "run_times": {"this_property": ["Our DFT code, r²SCAN single point with density of states (19 atoms, 7×7×7 k-mesh, 14×14×14 k-mesh for the density of states, spin-polarised): 8.9 min on 16 vCPUs (AMD EPYC)."]}}